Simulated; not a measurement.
{"reaction": "NiCl2 + Al(CH3)3 → Ni(CH3)Cl + Al(CH3)2Cl", "what": "Exchange of ligands in the gas: Cl on Ni changes places with CH3 on the Al of Al(CH3)3.", "about": "One reaction of two uncharged molecules in the gas. The first is a precursor for atomic layer or chemical vapour deposition, a fragment of one or the product of its earlier exchanges, and the other a co-reactant, etchant, by-product or radical that it may meet. Such reactions run where doses overlap, and are only analogues of those on a surface. The reaction was listed by rule, so the same pair may react faster in another way, and its molecules may never have been made. Each is taken as a monomer, though some, such as BH3 and many of Al's, dimerise. Formulas show which atoms are joined, and no multiple bonds.", "method": {"program": "PySCF 2.15.1, in Gaussian basis sets with density fitting. Elements beyond Kr have scalar-relativistic core potentials, and lighter ones no relativity.", "search": "The learned potential OrbMol-v2 searched each molecule's shapes, conformers and spins. It sought the path from random guesses with the bonds half made, and by drawing the free molecules together, and followed each saddle down on both sides. Isomers of one complex are taken to interconvert freely.", "structures": "The lowest few forms of each molecule and the lowest path's saddles were relaxed in ωB97X-D3(BJ), in def2-TZVP with def2-SVP on C and H. So were that path's intermediates, and the reactants' complex and the deepest one where the potential binds them by over 34 kJ/mol, in one whole spin. That functional also gave the harmonic vibrations (by finite differences), the dipoles, the Mayer bond orders and the Hirshfeld charges, whose free atoms are spherical, spin-restricted Hartree–Fock ones. A structure that is marked as repeated is ωB97X-V's instead, as are its vibrations.", "energies": "Single points on those structures in def2-TZVPD, with no counterpoise correction. ωB97M-V is the main method, and each molecule has the spin that is lowest in it. Open shells are unrestricted, and so is a singlet saddle, pair's complex or molecule with a partly filled d shell, where ωB97X-D3(BJ) finds that lower. Those states were tested for stability only in that functional, from which the others start. The d⁰ molecules of Cr, Ru and Os were tested too, unless a doubt says otherwise, but are taken as open shells only where all four functionals prefer that by 8 kJ/mol or more, since exact exchange favours it. Other singlet molecules are restricted and untested. r²SCAN has no exact exchange, and usually puts barriers too low. Spin–orbit coupling is left out, but for the levels of free O, OH and halogen atoms, which are from separate first-order PBE0 runs in our DFT code.", "CCSD(T)": "On restricted Hartree–Fock orbitals with a frozen core, in def2-TZVPP, plus MP2's change on going to def2-QZVPP. It isn't extrapolated to a complete basis. Transition metals' outer s and p shells, and the d shells of Ga to Br and In to I, are correlated in these valence bases with no counterpoise correction, which overbinds their saddles and complexes (by up to 26 kJ/mol, or 39%, in a few tests in MP2).", "thermal_terms": "Ideal gases at 1 bar, of rigid rotors with unscaled harmonic vibrations, each in one conformer. The entropy of modes under about 100 cm⁻¹ is damped by Grimme's formula. All the methods share these terms.", "rates": "Transition-state theory from the free reactants over each saddle, with Eckart's tunnelling. That is in series with their meeting, as hard spheres 5 Å across, and with the products' parting, by detailed balance with such a meeting (or for a single product, with its falling apart at kT/h). They're forward rates, in the limit of high pressure, with any complex in a steady state. An error of 10 kJ/mol changes one eightfold at 300 °C. The shared entropies' error can be tenfold too, and isn't in the spread."}, "known_errors": ["Against measurements on small molecules, ωB97M-V missed three of our five marks. Its reaction enthalpies are off by 7 kJ/mol on average (8%) in 27 cases with no transition metal, which passed, and by 20 (24%) in 14 with one, which missed. Its 16 rates of abstraction are off threefold on average, which passed. Its 12 other rates are off twentyfold, and their changes between like cases by 106%, which missed. The worst are its only two of transition metals: Ti(NMe2)4 with NH3 is ten million times too slow, for no known reason, and Fe(CO)4 with H2, which changes spin, 20,000 times too fast. Its 20 activation energies are off by 7 kJ/mol (42%), which missed. In that order CCSD(T), which lacks that Ti case, is off by 6%, 16%, elevenfold, eightfold and 21%. Four more cases have no calculated rate. Nearly all the rates are of silanes and germanes, and none is of Mo, W, Ru, Rh or Ir, nor of an exchange between centres, a silylation, an addition to an oxo or a transfer of O.", "In 47 random cases with a rate, most of them small, a separate search from other random starts gave one over ten times higher in 1 (2%), by 300,000 times, and over ten times lower in 2.", "DFT refines only the potential's lowest saddle for a stage, unless that fails. "], "molecules": {"NiCl2": {"spin": "triplet", "reacting_bonds": ["Ni–Cl 2.07 Å, order 1.15"], "charges_e": ["Ni +0.41"], "dipole_D": 0.01, "symmetry_number": 2}, "Al(CH3)3": {"spin": "singlet", "reacting_bonds": ["Al–C 1.96 Å, order 1.05"], "dipole_D": 0.01, "symmetry_number": 6}, "Ni(CH3)Cl": {"spin": "triplet", "other_spins_over_it_kJ_mol": {"singlet, as one determinant that mixes spins (⟨S²⟩ is 0.72 in ωB97M-V), so the pure spin's gap can be twice this": {"ωB97M-V": 41.3, "PW6B95-D3(BJ)": 36.0, "PBE0-D3(BJ)": 41.9, "r²SCAN-D4": 31.2}}, "reacting_bonds": ["Ni–C 1.92 Å, order 1.07"], "charges_e": ["Ni +0.45"], "dipole_D": 3.09, "symmetry_number": 1}, "Al(CH3)2Cl": {"spin": "singlet", "reacting_bonds": ["Al–Cl 2.11 Å, order 1.14"], "charges_e": ["Al +0.58"], "dipole_D": 2.18, "symmetry_number": 2}}, "reaction_enthalpy_at_298_K_kJ_mol": {"ωB97M-V": -15.4, "PW6B95-D3(BJ)": -13.0, "PBE0-D3(BJ)": -15.0, "r²SCAN-D4": -7.5, "CCSD(T)": -15.8, "range": "8.3 kJ/mol, 62% of their mean size", "signs": "agree"}, "of_which_zero_point_kJ_mol": 0.0, "reaction_entropy_at_298_K_J_mol_K": 27.7, "ωB97M-V_reaction_free_energy_at_1_bar_kJ_mol": {"100 °C": -26.0, "200 °C": -29.2, "300 °C": -32.3, "400 °C": -35.5}, "paths": [{"whole_spin": "triplet", "tries": 64, "path": "The lowest found. A lower one may exist.", "stages": [{"no_barrier": "On the potential the free reactants can fall together into an intermediate with both the old and the new bonds with no barrier. ωB97X-D3(BJ) single points at 21 places on that approach, from +2 to -172 kJ/mol over those molecules in their lowest spins, show none over 4 kJ/mol, though one between two of them wouldn't show, and that functional and basis tend to bind more than ωB97M-V does."}, {"no_barrier": "On the potential the free products can fall together into an intermediate with both the old and the new bonds with no barrier. ωB97X-D3(BJ) single points at 22 places on that approach, from +4 to -158 kJ/mol over those molecules in their lowest spins, show none over 4 kJ/mol, though one between two of them wouldn't show, and that functional and basis tend to bind more than ωB97M-V does."}], "lowest_complexes_found": [{"what": "the products' complex", "enthalpy_over_the_free_reactants_at_298_K_kJ_mol": {"ωB97M-V": -161.2, "PW6B95-D3(BJ)": -162.3, "PBE0-D3(BJ)": -164.3, "r²SCAN-D4": -161.4, "range": "3.1 kJ/mol, 2% of their mean size", "signs": "agree"}, "entropy_at_298_K_J_mol_K": -147.3, "parting": ["Ni–Cl 2.28 Å, order 0.57", "Al–C 4.62 Å, order 0.00"], "forming": ["Ni–C 1.93 Å, order 1.07", "Al–Cl 2.30 Å, order 0.60"], "other_bonds_between_the_two": ["Cl–Al 2.30 Å, order 0.60"], "charge_on_the_first_reactants_atoms_e": 0.08, "spin_on_them": 1.78}]}], "rates": {"no_saddle": "The methods enter only by the reaction's free energy, so their agreement says nothing of the rate's error.", "°C": [100, 200, 300, 400], "log10_rate_constant_cm3_per_molecule_and_s": {"hard spheres": [-9.5, -9.4, -9.4, -9.4]}, "ωB97M-V_log10_chance_per_collision": [0.0, 0.0, 0.0, 0.0], "ωB97M-V_limited_at_300_°C_by": "the reactants' meeting, so this is only a ceiling, and the need to line up can make the real rate far lower"}, "doubts": ["Some of these results are doubtful; see the notes after them."], "notes_on_the_results": {"doubts": ["At 100 °C and 1 bar a complex's free energy in ωB97M-V is 80 kJ/mol under both the free reactants' and the products'. So once collisions have cooled it the pair can be held there, and the products may come far more slowly than this rate, which counts only free reactants."]}, "run_times": ["search over shapes, conformers and spins, with the learned potential OrbMol-v2, 4 runs (3 to 13 atoms): 12 to 34 s each on 4 vCPUs (AMD EPYC, Intel Xeon).", "ωB97X-D3(BJ) relaxations and vibrations, and single points in four functionals, in PySCF, 2 runs (3 to 6 atoms): 515 to 596 s each on 16 vCPUs (AMD EPYC).", "ωB97X-D3(BJ) relaxations and vibrations, and single points in four functionals, in PySCF, 2 runs (10 to 13 atoms): 141 to 320 s each on 4 vCPUs (AMD EPYC).", "search for a reaction's path, with the learned potential OrbMol-v2 (16 atoms): 266 s on 16 vCPUs (AMD EPYC).", "ωB97X-D3(BJ) single points along a path, in PySCF, 2 runs (16 atoms): 3,486 to 3,653 s each on 8 vCPUs (AMD EPYC).", "ωB97X-D3(BJ) relaxation of a complex, its vibrations, and single points in four functionals, in PySCF, 2 runs (16 atoms): 1,718 to 2,622 s each on 8 vCPUs (AMD EPYC).", "ωB97X-V relaxation of a complex, its vibrations, and single points in four functionals, in PySCF (16 atoms): 1,757 s on 32 vCPUs (Intel Xeon).", "CCSD(T) in a triple-zeta basis, and MP2 in that and a quadruple-zeta one, in PySCF, 4 runs (3 to 13 atoms): 167 to 850 s each on 8 vCPUs (AMD EPYC, Intel Xeon)."]}